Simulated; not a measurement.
{"formula": "CsInF4", "space_group": "Pbcm", "property": "Bader charges", "method": {"name": "r²SCAN, with Bader's analysis of the density", "program": "our DFT code", "known_error": "In our tests on over 100 crystals, our DFT code's and VASP's mean charges of an element differed by 0.01 e in the median, and by about 0.3 e at most, in perchlorates, where our DFT code's match a calculation with all the electrons."}, "notes": ["A Bader charge is not an oxidation state: in a salt it's usually smaller, and in an alloy it also counts how the atoms share the space.", "Our own script averages the atoms' charges, and gives any maximum of the density on a bond between two like atoms of a non-metal or metalloid to those atoms.", "The remaining notes are on the crystal's structure and ground state.", "The gap of a halide in r²SCAN is typically 25 to 35% too narrow, by our tests."], "caution": "The crystal's structure or ground state is in some doubt; see the notes after the results.", "values": {"mean_charges_e": {"Cs": 0.93, "In": 2.2, "F": -0.78}, "mean_basin_volumes_Å3": {"Cs": 34.7, "In": 11.3, "F": 16.4}}, "structure": {"cell": {"a": 6.651, "b": 8.177, "c": 8.242}, "sites": [["Cs", "4d", 0.4867, 0.2062, 0.25], ["In", "4a", 0, 0, 0], ["F", "4c", 0.0912, 0.25, 0], ["F", "4d", 0.0729, 0.5151, 0.25], ["F", "8e", 0.2886, 0.5572, 0.546]], "relaxed_in": "r²SCAN", "starting_structure": "a guess, made by putting other elements into another crystal's structure, and relaxing or resizing it with learned potentials"}, "ground_state": {"method": "r²SCAN", "program": "our DFT code", "energy_above_hull_meV_per_atom": 0, "magnetic_order": "none"}, "notes_on_the_results": {"notes": ["The remaining notes are on the crystal's structure and ground state.", "Learned potentials relaxed some other structures of this formula and put them higher, and DFT didn't calculate them, so one may still be lower."]}, "run_times": {"this_property": ["Our DFT code, r²SCAN single point with Bader charges (24 atoms, 96 k-points): 10 s on 16 vCPUs (Intel Xeon)."]}}